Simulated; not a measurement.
{"material": "amorphous Si₄₆La₄₃Al₁₁ oxide", "family": "silicate, aluminate and oxynitride glasses", "design": {"Al": 11, "Mg": 0, "Sr": 0, "La": 43, "Y": 0, "Sc": 0, "Ta": 0, "Ti": 0, "nitrogen": 0}, "nominal_atomic_percent": {"Si": 16.85, "La": 15.75, "Al": 4.03, "O": 63.37}, "method": "One small cell of this glass, which a learned potential quenched from the melt. r²SCAN in the DFT code relaxed the atoms without spin, in a cell whose volume the potential had set, and HSE06 was run on the result. A gap lies between a cell's highest filled and lowest empty levels at Γ, so tail and defect states count. The formation energy is from the elements' crystals and O₂ and N₂ molecules, with no correction. The quench is many orders of magnitude faster than any real melt's, and the glass has no hydrogen or pores, so a deposited film may be denser or lighter. This composition may crystallise or unmix when it is really melted.", "check_against_measurements": "None of these values has been checked against measurements.", "atoms_in_the_cell": {"Al": 3, "La": 13, "O": 52, "Si": 14}, "shows_crystalline_order": false, "formation_energy_ev_per_atom": -3.332, "r2scan_gap_ev": 4.467, "hse06_gap_ev": 5.687, "relaxation": {"converged": true, "steps": 7, "energy_change_ev": -0.109, "largest_force_left_ev_per_angstrom": 0.048}, "structure_from_the_learned_potential": {"cubic_cell_side_angstrom": 10.643, "positions_angstrom": {"Al": [[8.306, 7.867, 10.459], [7.378, 3.585, 8.506], [6.11, 9.619, 8.905]], "La": [[7.568, 6.779, 7.15], [2.622, 10.01, 10.034], [3.251, 6.364, 2.06], [10.479, 5.44, 3.428], [4.322, 3.579, 5.064], [8.627, 1.732, 3.636], [5.291, 1.776, 0.924], [3.77, 10.428, 6.439], [1.523, 3.301, 9.834], [8.577, 0.804, 10.167], [6.985, 7.517, 3.17], [3.439, 6.302, 8.519], [1.718, 0.479, 3.433]], "O": [[0.385, 1.011, 9.613], [7.639, 5.872, 4.71], [9.107, 3.797, 4.692], [0.951, 4.306, 5.916], [3.88, 2.53, 2.87], [0.211, 1.942, 4.567], [4.811, 8.308, 2.444], [3.576, 10.49, 1.52], [1.119, 5.175, 8.452], [2.512, 2.065, 5.455], [6.82, 10.255, 7.428], [7.452, 4.312, 6.848], [4.65, 6.027, 4.077], [6.113, 7.958, 5.359], [9.689, 6.035, 6.819], [0.609, 8.738, 1.153], [0.542, 2.11, 7.266], [4.783, 6.177, 10.543], [4.651, 1.967, 7.021], [2.156, 4.434, 3.25], [9.541, 10.612, 7.688], [1.454, 2.252, 1.674], [4.983, 5.961, 6.694], [6.039, 0.083, 2.495], [9.18, 4.311, 1.858], [8.163, 0.688, 5.49], [10.085, 10.493, 2.721], [3.455, 3.931, 8.38], [3.114, 4.072, 0.821], [6.962, 5.397, 9.119], [3.551, 7.93, 5.719], [1.702, 7.09, 3.877], [1.504, 6.854, 6.52], [1.549, 9.411, 5.222], [9.898, 7.258, 10.074], [1.702, 10.387, 7.807], [6.371, 0.161, 10.164], [6.601, 4.37, 0.892], [3.555, 1.642, 9.542], [4.402, 9.23, 8.621], [3.928, 10.295, 4.093], [0.957, 6.093, 1.217], [7.25, 6.814, 0.754], [9.372, 7.82, 2.897], [2.027, 7.63, 10.013], [7.766, 2.132, 1.327], [6.538, 3.347, 4.523], [8.583, 3.437, 9.948], [7.298, 8.304, 9.116], [5.828, 2.967, 9.212], [8.692, 9.279, 0.836], [7.998, 1.924, 7.982]], "Si": [[0.554, 5.562, 6.985], [4.651, 9.923, 2.674], [0.659, 7.321, 0.224], [4.415, 2.613, 8.489], [8.118, 3.684, 0.858], [1.937, 7.863, 5.258], [0.378, 0.639, 8.001], [7.673, 4.305, 5.212], [6.32, 5.71, 10.585], [1.016, 2.647, 5.768], [4.839, 6.955, 5.407], [2.601, 3.294, 2.175], [9.859, 9.082, 2.003], [8.059, 0.582, 7.059]]}}, "structure_relaxed_by_dft": {"cubic_cell_side_angstrom": 10.643, "positions_angstrom": {"Al": [[8.303, 7.87, 10.436], [7.37, 3.575, 8.509], [6.102, 9.602, 8.915]], "La": [[7.604, 6.761, 7.12], [2.624, 10.023, 10.05], [3.235, 6.401, 2.073], [10.458, 5.448, 3.436], [4.317, 3.565, 5.052], [8.574, 1.692, 3.665], [5.294, 1.791, 0.928], [3.74, 10.439, 6.432], [1.522, 3.278, 9.838], [8.572, 0.821, 10.192], [6.986, 7.497, 3.179], [3.446, 6.296, 8.544], [1.699, 0.476, 3.428]], "O": [[0.393, 1.01, 9.623], [7.663, 5.835, 4.694], [9.119, 3.753, 4.692], [1.003, 4.256, 5.93], [3.876, 2.584, 2.848], [0.197, 1.924, 4.548], [4.819, 8.353, 2.539], [3.614, 10.509, 1.531], [1.104, 5.199, 8.447], [2.488, 1.999, 5.462], [6.792, 10.252, 7.436], [7.47, 4.315, 6.845], [4.676, 6.0, 4.068], [6.152, 7.896, 5.387], [9.761, 6.053, 6.686], [0.6, 8.767, 1.158], [0.513, 2.066, 7.261], [4.792, 6.21, 10.552], [4.654, 1.975, 7.029], [2.106, 4.435, 3.227], [9.522, 10.585, 7.755], [1.501, 2.252, 1.617], [4.933, 5.939, 6.686], [6.062, 0.135, 2.542], [9.163, 4.342, 1.842], [8.189, 0.632, 5.521], [10.044, 10.537, 2.675], [3.439, 3.922, 8.387], [3.095, 4.129, 0.81], [6.955, 5.406, 9.104], [3.596, 7.956, 5.636], [1.706, 7.108, 3.845], [1.588, 6.811, 6.489], [1.552, 9.397, 5.228], [9.9, 7.264, 10.066], [1.699, 10.37, 7.83], [6.364, 0.149, 10.173], [6.587, 4.388, 0.882], [3.565, 1.641, 9.556], [4.386, 9.214, 8.623], [3.938, 10.392, 4.111], [0.927, 6.122, 1.249], [7.251, 6.829, 0.753], [9.36, 7.85, 2.894], [2.04, 7.63, 10.057], [7.741, 2.153, 1.342], [6.554, 3.323, 4.544], [8.566, 3.442, 9.954], [7.288, 8.272, 9.085], [5.815, 2.971, 9.22], [8.681, 9.284, 0.802], [7.978, 1.906, 8.0]], "Si": [[0.599, 5.549, 6.951], [4.676, 9.972, 2.714], [0.649, 7.338, 0.233], [4.411, 2.611, 8.494], [8.102, 3.695, 0.863], [1.978, 7.855, 5.237], [0.366, 0.612, 8.021], [7.697, 4.279, 5.209], [6.327, 5.732, 10.574], [0.998, 2.599, 5.771], [4.853, 6.928, 5.401], [2.594, 3.326, 2.146], [9.831, 9.107, 1.983], [8.048, 0.563, 7.085]]}}, "run_times": ["a learned potential's quench at 7 K/ps in LAMMPS, 4 melts to a run, 4 runs (396 to 404 atoms): 4,003 to 4,147 s each on 4 vCPUs (AMD EPYC).", "a learned potential's quench of 6 small cells in LAMMPS (82 atoms): 190 s on 4 vCPUs (AMD EPYC).", "r²SCAN relaxation, 6 runs (79 to 82 atoms): 43 to 82 s each on 16 vCPUs (AMD EPYC, Intel Xeon).", "r²SCAN single point, 6 runs (79 to 82 atoms): 8 to 16 s each on 16 vCPUs (AMD EPYC, Intel Xeon).", "HSE06 single point, 6 runs (79 to 82 atoms): 15 to 34 s each on 16 vCPUs (AMD EPYC, Intel Xeon)."]}